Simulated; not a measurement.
{"property": "how strain changes a point defect's energies", "host": "zinc-blende AlAs", "formula": "AlAs", "defect": "Be on a site of Al paired with O on a site of As", "symbol": "Be_Al–O_As", "method": "Plane-wave PAW DFT, in a supercell of 256 sites with one k-point away from Γ, Gaussian smearing of 0.01 eV and no symmetry, at 0 K and without vibrations, dispersion or spin–orbit coupling. Each charge starts from its own lowest site, structure and spin, which a search of many sites, rebonded shapes and random moves had found in r²SCAN and HSE06, without strain and with an older build. HSE06 relaxed the atoms to 0.005 eV/Å without strain, and to 0.01 at each strain of the series. DD-r²SCAN and r²SCAN each moved the atoms again, without strain. Each method has its own lattice and elastic constants, and its cutoff's middle is 510 eV in HSE06, 570 eV in DD-r²SCAN and 570 eV in r²SCAN. DD-r²SCAN is a dielectric-dependent global hybrid on r²SCAN, whose 12.1% of exact exchange is the inverse of r²SCAN's optical permittivity. G₀W₀ gives only the slope of the host's gap, on r²SCAN's orbitals and lattice and among 6×6×6 k-points. Each relaxed cell was searched for lower electronic states. A strained one starts from the unstrained structure and magnetic order, so another form may come lower under strain. Dipoles come from the stress less the perfect supercell's, averaged over the defect's own symmetry.", "known_error": "Against measurements, and as a share of their mean size, HSE06 missed the volumes of 12 dopants in Si, Ge, GaAs and diamond by 20% on average, the pressure shifts of 16 levels in Si, Ge, GaAs and InP by 19%, and the traceless dipoles of 6 defects in Si and diamond by 26%, with every clear sign right. Most of those levels' shifts are largely the band's own. No other host was checked, and so no oxide or nitride.", "definitions": "Strain and stress are positive in tension. The conventional cell's a lies along x and its b in the plane of x and y, and tensors are listed as xx, yy, zz, yz, xz and xy. The elastic dipole is minus the formation energy's slope in the strain, with the atoms' chemical potentials fixed. The relaxation volume is that energy's slope in the pressure, where 1 Å³ is 6.24 meV/GPa. It's the crystal's change of volume at a fixed number of sites. An atom's listed neighbours are only its nearest, and may leave out bonds that are over about a tenth longer. Under biaxial strain the crystal is a film on the named plane with a free face, and under uniaxial stress a bar along the named direction with free sides, both by linear elasticity. Slopes are for the printed orientation under each equivalent plane or direction. The series takes at each sign the one that lowers the energy most, as if the defect could turn.", "notes": [], "host_crystal": {"space_group": "F-43m", "a_b_c_Å": {"HSE06": [5.682, 5.682, 5.682], "DD-r²SCAN": [5.667, 5.667, 5.667], "r²SCAN": [5.679, 5.679, 5.679]}, "volume_per_atom_Å3": {"HSE06": 22.94, "DD-r²SCAN": 22.76, "r²SCAN": 22.89}, "bulk_modulus_GPa": {"HSE06": 76, "DD-r²SCAN": 78, "r²SCAN": 76}, "elastic_constants_in_HSE06_GPa": {"C11": 116, "C12": 55, "C44": 57}, "band_gap_eV": {"HSE06": 2.09, "DD-r²SCAN": 2.34, "r²SCAN": 1.81}, "gap_under_pressure_meV_per_GPa": {"HSE06": -20.7, "DD-r²SCAN": -18.4, "r²SCAN": -19.6, "G₀W₀": -13.2}}, "states": [{"charge": 0, "net_spin_μB": 0, "structure_in_HSE06": {"point_group_within_0.04_Å": "3m", "in_words": "One Be has 3 As at 2.21 Å, and lies 0.62 Å from a site of Al, which in the perfect crystal has 4 neighbours at a mean 2.46 Å. One O has 3 Al at 1.92 Å, and lies 0.61 Å from a site of As, which in the perfect crystal has 4 neighbours at a mean 2.46 Å. The host's other largest moves are Al by 0.42 Å, Al by 0.42 Å and Al by 0.42 Å.", "nearest_atoms_Å": ["Be -1.06 1.06 -1.06", "O 1.06 -1.06 1.06", "Al 1.98 -1.98 -0.35", "Al -0.35 -1.98 1.98", "Al 1.98 0.35 1.98", "As 0.61 2.08 -2.08", "As -2.08 -0.61 -2.08", "As -2.08 2.08 0.61"]}, "Bader_charges_and_volumes_in_HSE06": "Be +1.56 e and 3.4 Å³; O -1.77 e and 21.0 Å³; the perfect host's Al +2.07 e and 7.4 Å³; the perfect host's As -2.07 e and 38.5 Å³", "elastic_dipole_eV": {"HSE06": [-14.2, -14.2, -14.2, -4.9, 4.9, -4.9], "DD-r²SCAN": [-14.4, -14.4, -14.4, -4.9, 4.9, -4.9], "r²SCAN": [-14.0, -14.0, -14.0, -4.8, 4.8, -4.8]}, "relaxation_volume_Å3": {"HSE06": -30.0, "DD-r²SCAN": -29.5, "r²SCAN": -29.6}, "slopes_of_the_formation_energy": {"meV_per_%_of_biaxial_strain": {"(0 0 1), (0 1 0), (1 0 0)": {"HSE06": 149, "DD-r²SCAN": 151, "r²SCAN": 147}}, "meV_per_%_of_strain_under_uniaxial_stress": {"[1 1 0], [1 0 -1], [0 1 1]": {"HSE06": 123, "DD-r²SCAN": 124, "r²SCAN": 121}, "[1 -1 0], [0 1 -1], [1 0 1]": {"HSE06": 23, "DD-r²SCAN": 25, "r²SCAN": 24}}}}], "agreement_of_the_methods": "Each of the defect's volumes and slopes has 3 methods. Of the 4 that aren't close to zero, they agree on every sign, and their range is a median 2% of the largest size.", "series_in_HSE06": {"hydrostatic_pressure": {"volume_change_%": [-1.5, 0.0, 1.5], "pressure_GPa": [1.17, 0.0, -1.1], "band_gap_eV": [2.067, 2.091, 2.115], "charge_0": {"change_in_formation_energy_meV": [-218, 0, 206], "mean_distance_from_Be_to_its_3_nearest_As_Å": [2.195, 2.207, 2.219], "mean_distance_from_O_to_its_3_nearest_Al_Å": [1.91, 1.919, 1.927]}}, "biaxial_strain_on_(0 0 1)_unless_another_is_named": {"strain_%": [-2.0, -1.0, 0.0, 1.0, 2.0], "stress_GPa": [-2.53, -1.23, 0.0, 1.15, 2.24], "volume_change_per_unit_strain": 1.05, "band_gap_eV": [1.917, 2.006, 2.091, 1.98, 1.877], "charge_0": {"change_in_formation_energy_meV": [-324, -155, 0, 142, 273], "mean_distance_from_Be_to_its_3_nearest_As_Å": [2.191, 2.199, 2.207, 2.216, 2.224], "mean_distance_from_O_to_its_3_nearest_Al_Å": [1.907, 1.913, 1.919, 1.925, 1.931]}}, "uniaxial_stress_along_[1 1 0]_unless_another_is_named": {"strain_%": [-1.0, 0.0, 1.0], "stress_GPa": [-1.19, 0.0, 1.14], "volume_change_per_unit_strain": 0.51, "band_gap_eV": [2.005, 2.091, 2.03], "charge_0": {"direction": ["[1 1 0]", null, "[1 -1 0]"], "change_in_formation_energy_meV": [-124, 0, 19], "mean_distance_from_Be_to_its_3_nearest_As_Å": [2.201, 2.207, 2.209], "mean_distance_from_O_to_its_3_nearest_Al_Å": [1.914, 1.919, 1.92]}}}, "run_times": ["HSE06 relaxation and search for lower states of the perfect supercell, in the DFT code (256 atoms): 82 s on one H200.", "HSE06 relaxation and search for lower states, in the DFT code (256 atoms): 91 s on one H100.", "HSE06 relaxations and searches for lower states under strain of the perfect supercell, in the DFT code, 3 runs (256 atoms): 155 to 163 s each on one H200.", "HSE06 relaxations and searches for lower states under strain of the perfect supercell, in the DFT code (256 atoms): 311 s on one H100.", "HSE06 relaxations and searches for lower states under strain, in the DFT code (256 atoms): 667 s on one H100.", "DD-r²SCAN relaxation and search for lower states of the perfect supercell, in the DFT code (256 atoms): 118 s on one H200.", "DD-r²SCAN relaxation and search for lower states, in the DFT code (256 atoms): 119 s on one H100.", "r²SCAN relaxation and search for lower states of the perfect supercell, in the DFT code (256 atoms): 209 s on 32 vCPUs (AMD EPYC).", "r²SCAN relaxation and search for lower states, in the DFT code (256 atoms): 409 s on 32 vCPUs (AMD EPYC 9755)."]}